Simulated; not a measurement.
{"formula": "Lu3C2H", "space_group": "Immm", "property": "Bader charges", "method": {"name": "r²SCAN, with Bader's analysis of the density", "program": "our DFT code", "known_error": "In our tests on over 100 crystals, our DFT code's and VASP's mean charges of an element differed by 0.01 e in the median, and by about 0.3 e at most, in perchlorates, where our DFT code's match a calculation with all the electrons."}, "notes": ["Sites are numbered by element in the order of the structure's list, and are given only where an element's atoms differ by 0.05 e or more.", "A Bader charge is not an oxidation state: in a salt it's usually smaller, and in an alloy it also counts how the atoms share the space.", "Our own script averages the atoms' charges, and gives any maximum of the density on a bond between two like atoms of a non-metal or metalloid to those atoms.", "Electrons between the atoms, as in an electride, count as an atom's unless the density has a maximum there."], "caution": "The crystal's structure or ground state is in some doubt; see the notes after the results.", "structure": {"cell": {"a": 3.493, "b": 4.848, "c": 10.539}, "sites": [["Lu", "2a", 0, 0, 0], ["Lu", "4i", 0, 0, 0.3142], ["C", "4j", 0.5, 0, 0.1617], ["H", "2d", 0.5, 0, 0.5]], "relaxed_in": "r²SCAN", "starting_structure": "a guess, made by putting other elements into another crystal's structure, and relaxing or resizing it with learned potentials"}, "values": {"mean_charges_e": {"Lu": 1.76, "C": -2.25, "H": -0.77}, "charges_of_unlike_sites_e": {"Lu1": 1.8, "Lu2": 1.74}, "mean_basin_volumes_Å3": {"Lu": 14.0, "C": 18.3, "H": 10.6}}, "ground_state": {"method": "r²SCAN", "program": "our DFT code", "energy_above_hull_meV_per_atom": 0, "magnetic_order": "none"}, "notes_on_the_results": {"notes": ["The remaining notes are on the crystal's structure and ground state.", "The ground state's bands, in r²SCAN, touch or overlap only slightly, and that functional can close a real gap."]}, "run_times": {"this_property": ["Our DFT code, r²SCAN single point with Bader charges (6 atoms, 960 k-points): 26 s on 4 vCPUs (Intel Xeon)."]}}